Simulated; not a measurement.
{"material": "Pm-3m ZrRu(110) on P2₁3 RuSi(110)", "family": "metals on semiconductors and insulators", "design": {"substrate": "RuSi", "film": "ZrRu", "fit": 1}, "method": "One abrupt interface between two stoichiometric slabs in vacuum, at 0 K, with the film strained to the substrate. Indices are on the axes of each space group's standard setting. Each crystal was relaxed beforehand in r²SCAN+rVV10 in VASP. The learned potential PET-MAD ranked its faces and endings, and with D3 chose the arrangement, and but for magnetic metals and some other magnets set the film's thinning and inner displacements and each slab's far face, which DFT holds as they are. r²SCAN+rVV10 in our DFT code (PAW, 480 eV, dipole correction) relaxed up to 6 Å on each side of the interface, and the same atoms of each slab alone, for up to three pairs of endings. The values are those of the pair with the highest work of separation less the cost of its two cuts, which is the potential's less what the bare slabs gain in DFT. Band edges are those of the unstrained bulk crystals in HSE06, plus any spin–orbit shift from r²SCAN in VASP, lined up by the atoms' potentials in each slab's middle, and followed to the interface along any field there.", "check_against_measurements": {"summary": "The barriers were compared with published measurements on 249 pairs, whatever face was measured and with a pair's two barriers related by its measured gap, and were 0.45 eV off for electrons and 0.53 for holes (root mean square), with the largest misses on wide gaps. Their differences between two substrates under one metal beat predicting none, though for electrons only narrowly without the gaps of over 5 eV, but those between two metals on one substrate didn't: they were 0.44 eV off against 0.38, though 70% of those measured at 0.2 eV or more had the right sign. The works were compared with those of 62 pairs, mostly from liquid drops on ceramics or glass and then raised by 28% (the median by which the solid metals' calculated surface energies exceed their liquids' measured surface tensions), and were 0.76 J/m² too high on average, most of all on nitrides, SiC and diamond, and their differences were worse than predicting none (1.04 against 0.54 J/m²). The dipole is unchecked. Where two metals' barriers were calculated to differ by 0.65 eV or more, the measured difference was typically a third of that, so a ranking of metals is the calculation's, and may not hold in real contacts. The 25 electron barriers that were calculated at 0.6 eV or less, with 1.5 eV or more for holes, were 0.5 eV too low on average. About a fifth of the library was added after this comparison: most of its magnets, ordered alloys and semimetals, every crystal of over 24 atoms, and those with Pr, Nd or a noble gas. Eleven electron barriers with those metals, seven of them Cr's, were then 0.77 eV off, or 0.43 without Cr on BN, which was 2.2 eV too low. Three more were stopped unfinished.", "properties": {"electron barrier": {"bar": "missed, with an error in a change of substrate of 0.63 eV, against a bar of 0.40 and 1.31 for predicting no change", "least_change_taken_as_resolved": "0.65 eV"}, "hole barrier": {"bar": "missed, with an error in a change of substrate of 0.80 eV, against a bar of 0.40 and 1.71 for predicting no change", "least_change_taken_as_resolved": "0.8 eV"}}, "failed": {"a barrier's change between two metals on one substrate": "an error of 0.44 eV, against a bar of 0.40 and 0.38 for predicting no change", "work of separation": "an error in a change of 1.04 J/m², against a bar of 0.45 and 0.54 for predicting no change"}}, "known_limit": "Against measurements of liquid metals on crystals with a gap, this method's works of separation did worse than predicting no change. They are those of ideal, clean faces, and can be many times the measured ones, above all on diamond, SiC and nitrides.", "warnings": ["Nothing tests how far the two crystals would react in time, or whether this interface could be grown. Other faces, endings or oxygen contents can give very different values."], "caution": "Some of these results are doubtful; see the notes after them.", "substrate": {"formula": "RuSi", "space_group": "P2_13", "lattice_lengths_A": [4.701, 4.701, 4.701], "face": "(110)", "cells_in_the_ending": 1, "outer_planes_before_relaxing": "Si, RuSi at 0.6 Å, Ru₂ at 1.4 Å, RuSi at 2.2 Å", "on_the_relaxed_bare_face": "each element's outermost atom lies at a depth of 0.0 Å for Si and 0.5 Å for Ru", "hse06_gap_eV": 0.7, "r2scan_rvv10_gap_without_spin_orbit_coupling_eV": 0.3, "spin_orbit_coupling_included": true, "bare_ionisation_energy_eV": 5.49, "bare_electron_affinity_eV": 4.8}, "film": {"formula": "ZrRu", "space_group": "Pm-3m", "lattice_lengths_A": [3.254, 3.254, 3.254], "face": "(110)", "cells_in_the_ending": 1, "outer_planes_before_relaxing": "ZrRu, ZrRu at 2.3 Å", "on_the_relaxed_bare_face": "each element's outermost atom lies at a depth of 0.0 Å for Zr and 0.2 Å for Ru", "note": "The lattice lengths are the unstrained crystal's, and the bare levels the strained film's.", "bare_work_function_eV": 4.21}, "fit": "2 cells of ZrRu(110) on 1 of RuSi(110), with [1-10] along [001], in 31.3 Å² and 76 atoms; the film is strained by +2.2% and +2.2% in the plane and −2.0% along its normal", "values": {"electron_barrier_eV": 0.43, "hole_barrier_eV": 0.27, "work_of_separation_J_per_m2": 4.51, "shortest_distance_across_A": 2.27, "interface_dipole_eV": -1.01}, "standard_errors": {"electron_barrier_eV": 0.2, "hole_barrier_eV": 0.2, "interface_dipole_eV": 0.2}, "definitions": {"electron_barrier_eV": "The substrate's conduction edge less the Fermi level.", "hole_barrier_eV": "The Fermi level less the substrate's valence edge.", "work_of_separation_J_per_m2": "The energy to part the interface into two relaxed slabs, with the film still strained.", "shortest_distance_across_A": "The shortest distance between an atom of the substrate and one of the film.", "interface_dipole_eV": "How far joining raises the film's levels against the substrate's, from where a common vacuum level puts them.", "standard_errors": "Rough allowances for tied endings, a field in a slab, charge in r²SCAN's bands or a semimetal's gap on the k-mesh. They aren't statistical, and leave out the method's own error."}, "search": ["the learned potential PET-MAD, with D3's dispersion, relaxed 32 placings, and has a work of separation of 4.92 J/m² for this one", "RuSi ends, before relaxing and in one cell of its face, in Si, RuSi at 0.6 Å, Ru₂ at 1.4 Å, RuSi at 2.2 Å", "ZrRu ends, before relaxing and in one cell of its face, in ZrRu, ZrRu at 2.3 Å"], "other_endings": [], "bonding": "shortest distance across 2.27 Å (Ru–Si, the film's atom first); contacts within 1.17 times their covalent radii and 0.7 Å of both atoms' shortest: Ru–Si 12.8 per nm² at 2.27–2.80 Å, Zr–Ru 9.6 per nm² at 2.61–2.99 Å, Zr–Si 6.4 per nm² at 2.77–2.82 Å, Ru–Ru 6.4 per nm² at 3.01–3.22 Å", "structure": {"cell_A": [[4.701, 0.0, 0.0], [0.0, 6.648, 0.0], [0.0, 0.0, 48.0]], "symbols": "Si Ru Si Ru Ru Ru Si Si Si Ru Si Ru Ru Ru Si Si Si Ru Si Ru Ru Ru Si Si Si Ru Si Ru Ru Ru Si Si Si Ru Si Ru Ru Ru Si Si Si Ru Si Ru Ru Ru Si Si Si Ru Si Ru Ru Ru Si Si Zr Ru Zr Ru Zr Ru Zr Ru Zr Ru Zr Ru Zr Ru Zr Ru Zr Ru Zr Ru", "substrate_atoms": 56, "positions_from_the_learned_potential_A": [[2.84, 3.23, 7.44], [0.52, 2.63, 7.96], [1.89, 0.64, 8.11], [4.22, 0.1, 8.71], [1.9, 5.0, 8.83], [2.92, 2.42, 9.65], [4.32, 4.45, 9.37], [0.44, 1.73, 10.17], [2.79, 6.61, 10.62], [0.54, 5.86, 11.22], [1.96, 3.95, 11.22], [4.15, 3.34, 12.03], [1.8, 1.66, 12.11], [2.92, 5.78, 12.88], [4.29, 1.08, 12.88], [0.41, 4.99, 13.46], [2.76, 3.32, 13.96], [0.56, 2.53, 14.54], [1.94, 0.58, 14.54], [4.14, 0.0, 15.34], [1.79, 4.99, 15.4], [2.92, 2.46, 16.2], [4.29, 4.4, 16.2], [0.41, 1.66, 16.79], [2.76, 0.0, 17.28], [0.56, 5.85, 17.86], [1.94, 3.91, 17.86], [4.14, 3.32, 18.66], [1.79, 1.66, 18.73], [2.92, 5.78, 19.53], [4.29, 1.08, 19.53], [0.41, 4.99, 20.11], [2.76, 3.32, 20.6], [0.56, 2.53, 21.19], [1.94, 0.58, 21.19], [4.14, 0.0, 21.99], [1.79, 4.99, 22.05], [2.92, 2.46, 22.85], [4.29, 4.4, 22.85], [0.41, 1.66, 23.43], [2.76, 0.0, 23.93], [0.56, 5.85, 24.51], [1.94, 3.91, 24.51], [4.15, 3.32, 25.3], [1.79, 1.66, 25.37], [2.9, 5.77, 26.15], [4.29, 1.05, 26.17], [0.41, 5.0, 26.77], [2.77, 3.39, 27.21], [0.58, 2.55, 27.79], [1.96, 0.58, 27.83], [4.13, 6.56, 28.57], [1.83, 5.01, 28.71], [2.88, 2.46, 29.45], [4.45, 4.34, 29.51], [0.53, 1.39, 29.85], [2.69, 4.35, 40.56], [0.34, 6.01, 40.35], [0.34, 4.35, 38.32], [2.69, 6.01, 38.3], [2.69, 4.35, 36.02], [0.34, 6.01, 36.02], [0.31, 4.37, 33.81], [2.7, 5.99, 33.73], [2.59, 4.3, 31.49], [0.38, 5.96, 31.39], [2.69, 1.02, 40.56], [0.34, 2.68, 40.35], [0.34, 1.02, 38.32], [2.69, 2.68, 38.3], [2.69, 1.02, 36.02], [0.34, 2.68, 36.02], [0.37, 1.03, 33.78], [2.69, 2.67, 33.77], [2.78, 0.88, 31.47], [0.34, 2.75, 31.66]], "relaxed_positions_A": [[2.84, 3.23, 7.44], [0.52, 2.63, 7.96], [1.89, 0.64, 8.11], [4.22, 0.1, 8.71], [1.9, 5.0, 8.83], [2.92, 2.42, 9.65], [4.32, 4.45, 9.37], [0.44, 1.73, 10.17], [2.79, 6.61, 10.62], [0.54, 5.86, 11.22], [1.96, 3.95, 11.22], [4.15, 3.34, 12.03], [1.8, 1.66, 12.11], [2.92, 5.78, 12.88], [4.29, 1.08, 12.88], [0.41, 4.99, 13.46], [2.76, 3.32, 13.96], [0.56, 2.53, 14.54], [1.94, 0.58, 14.54], [4.14, 0.0, 15.34], [1.79, 4.99, 15.4], [2.92, 2.46, 16.2], [4.29, 4.4, 16.2], [0.41, 1.66, 16.79], [2.76, 0.0, 17.28], [0.56, 5.85, 17.86], [1.94, 3.91, 17.86], [4.14, 3.32, 18.66], [1.79, 1.66, 18.73], [2.92, 5.78, 19.53], [4.29, 1.08, 19.53], [0.41, 4.99, 20.11], [2.76, 3.32, 20.6], [0.56, 2.53, 21.19], [1.94, 0.58, 21.19], [4.14, 0.0, 21.99], [1.79, 4.99, 22.05], [2.92, 2.46, 22.85], [4.29, 4.4, 22.85], [0.41, 1.66, 23.43], [2.76, 0.0, 23.93], [0.56, 5.85, 24.51], [1.94, 3.91, 24.51], [4.15, 3.33, 25.3], [1.79, 1.66, 25.37], [2.9, 5.77, 26.15], [4.3, 1.06, 26.17], [0.42, 5.01, 26.79], [2.77, 3.37, 27.21], [0.58, 2.53, 27.8], [1.94, 0.55, 27.86], [4.13, 6.58, 28.62], [1.84, 4.97, 28.72], [2.91, 2.47, 29.48], [4.46, 4.36, 29.55], [0.51, 1.44, 29.89], [2.62, 4.33, 40.62], [0.27, 5.99, 40.4], [0.27, 4.33, 38.37], [2.62, 5.98, 38.36], [2.62, 4.32, 36.08], [0.27, 5.99, 36.08], [0.25, 4.35, 33.86], [2.62, 5.97, 33.81], [2.53, 4.25, 31.54], [0.36, 5.96, 31.41], [2.62, 1.0, 40.62], [0.27, 2.66, 40.4], [0.27, 1.0, 38.37], [2.62, 2.66, 38.36], [2.62, 1.0, 36.08], [0.27, 2.66, 36.08], [0.3, 1.0, 33.85], [2.62, 2.65, 33.83], [2.74, 0.83, 31.49], [0.27, 2.71, 31.76]], "largest_force_eV_per_A": 0.046}, "notes_on_the_results": {"warnings": ["Alone, the slab of RuSi has states deep in its gap, as a face that isn't fully reconstructed does. Its bare levels, the dipole and the work may therefore be far from a real surface's, and so may the line-up where the crystals hardly bond.", "The Fermi level has reached r²SCAN's own valence band, whose carriers hold it back, so the barriers are less sure. The edges are read just behind the relaxed atoms."]}, "run_times": ["structure search with the learned potential PET-MAD and D3 (76 atoms): 171 s on 16 vCPUs (AMD EPYC).", "r²SCAN+rVV10 potentials and edges of a bulk crystal in our DFT code (8 atoms): 6 s on 16 vCPUs (AMD EPYC).", "HSE06 band edges of a bulk crystal in our DFT code (8 atoms): 9 s on 16 vCPUs (AMD EPYC).", "r²SCAN+rVV10 relaxation of a slab in our DFT code, 3 runs (20 to 76 atoms): 70 to 383 s each on 16 vCPUs (Intel Xeon).", "r²SCAN+rVV10 single point of a slab in our DFT code, 3 runs (20 to 76 atoms): 24 to 226 s each on 16 vCPUs (AMD EPYC, Intel Xeon)."]}